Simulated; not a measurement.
{"reaction": "W((CH3)3CN)2(N(CH3)2)2 + N2H4 → W((CH3)3CN)2(N(CH3)2)(NH2NH) + HN(CH3)2", "what": "Protolysis in the gas: the NH2NH of N2H4 takes the place of N(CH3)2 on W, and that leaves with its H.", "abbreviations": {"(CH3)3CN": "tert-butylimido, bound by N"}, "about": "One reaction of two uncharged molecules in the gas. The first is a precursor for atomic layer or chemical vapour deposition, a fragment of one or the product of its earlier exchanges, and the other a co-reactant, etchant, by-product or radical that it may meet. Such reactions run where doses overlap, and are only analogues of those on a surface. The reaction was listed by rule, so the same pair may react faster in another way, and its molecules may never have been made. Each is taken as a monomer, though some, such as BH3 and many of Al's, dimerise. Formulas show which atoms are joined, and no multiple bonds.", "method": {"program": "PySCF 2.15.1, in Gaussian basis sets with density fitting. Elements beyond Kr have scalar-relativistic core potentials, and lighter ones no relativity.", "search": "The learned potential OrbMol-v2 searched each molecule's shapes, conformers and spins. It sought the path from random guesses with the bonds half made, and by drawing the free molecules together, and followed each saddle down on both sides. Isomers of one complex are taken to interconvert freely.", "structures": "The lowest few forms of each molecule and the lowest path's saddles were relaxed in ωB97X-D3(BJ), in def2-TZVP with def2-SVP on C and H. So were that path's intermediates, and the reactants' complex and the deepest one where the potential binds them by over 34 kJ/mol, in one whole spin. That functional also gave the harmonic vibrations (by finite differences), the dipoles, the Mayer bond orders and the Hirshfeld charges, whose free atoms are spherical, spin-restricted Hartree–Fock ones.", "energies": "Single points on those structures in def2-TZVPD, with no counterpoise correction. ωB97M-V is the main method, and each molecule has the spin that is lowest in it. Open shells are unrestricted, and so is a singlet saddle, pair's complex or molecule with a partly filled d shell, where ωB97X-D3(BJ) finds that lower. Those states were tested for stability only in that functional, from which the others start. The d⁰ molecules of Cr, Ru and Os were tested too, unless a doubt says otherwise, but are taken as open shells only where all four functionals prefer that by 8 kJ/mol or more, since exact exchange favours it. Other singlet molecules are restricted and untested. r²SCAN has no exact exchange, and usually puts barriers too low. Spin–orbit coupling is left out, but for the levels of free O, OH and halogen atoms, which are from separate first-order PBE0 runs in our DFT code.", "thermal_terms": "Ideal gases at 1 bar, of rigid rotors with unscaled harmonic vibrations, each in one conformer. The entropy of modes under about 100 cm⁻¹ is damped by Grimme's formula. All the methods share these terms.", "rates": "Transition-state theory from the free reactants over each saddle, with Eckart's tunnelling. That is in series with their meeting, as hard spheres 5 Å across, and with the products' parting, by detailed balance with such a meeting (or for a single product, with its falling apart at kT/h). They're forward rates, in the limit of high pressure, with any complex in a steady state. An error of 10 kJ/mol changes one eightfold at 300 °C. The shared entropies' error can be tenfold too, and isn't in the spread."}, "known_errors": ["Against measurements on small molecules, ωB97M-V missed three of our five marks. Its reaction enthalpies are off by 7 kJ/mol on average (8%) in 27 cases with no transition metal, which passed, and by 20 (24%) in 14 with one, which missed. Its 16 rates of abstraction are off threefold on average, which passed. Its 12 other rates are off twentyfold, and their changes between like cases by 106%, which missed. The worst are its only two of transition metals: Ti(NMe2)4 with NH3 is ten million times too slow, for no known reason, and Fe(CO)4 with H2, which changes spin, 20,000 times too fast. Its 20 activation energies are off by 7 kJ/mol (42%), which missed. In that order CCSD(T), which lacks that Ti case, is off by 6%, 16%, elevenfold, eightfold and 21%. Four more cases have no calculated rate. Nearly all the rates are of silanes and germanes, and none is of Mo, W, Ru, Rh or Ir, nor of an exchange between centres, a silylation, an addition to an oxo or a transfer of O.", "In 47 random cases with a rate, most of them small, a separate search from other random starts gave one over ten times higher in 1 (2%), by 300,000 times, and over ten times lower in 2.", "DFT refines only the potential's lowest saddle for a stage, unless that fails. "], "molecules": {"W((CH3)3CN)2(N(CH3)2)2": {"spin": "singlet", "reacting_bonds": ["W–N 1.97 Å, order 1.06"], "charges_e": ["W +0.65"], "dipole_D": 0.29, "symmetry_number": 2}, "N2H4": {"spin": "singlet", "reacting_bonds": ["H–N 1.02 Å, order 0.99"], "dipole_D": 2.04, "symmetry_number": 2}, "W((CH3)3CN)2(N(CH3)2)(NH2NH)": {"spin": "singlet", "reacting_bonds": ["W–N 1.97 Å, order 1.12; summed over that group's 2 donor atoms, 1.19"], "charges_e": ["W +0.64"], "dipole_D": 1.49, "symmetry_number": 1}, "HN(CH3)2": {"spin": "singlet", "reacting_bonds": ["H–N 1.01 Å, order 0.98"], "dipole_D": 1.07, "symmetry_number": 1}}, "reaction_enthalpy_at_298_K_kJ_mol": {"ωB97M-V": 3.7, "PW6B95-D3(BJ)": 3.9, "PBE0-D3(BJ)": 3.5, "r²SCAN-D4": 0.3, "range": "3.6 kJ/mol, of values near zero", "signs": "too near zero to tell"}, "of_which_zero_point_kJ_mol": 1.0, "reaction_entropy_at_298_K_J_mol_K": 10.9, "ωB97M-V_reaction_free_energy_at_1_bar_kJ_mol": {"100 °C": -0.7, "200 °C": -2.4, "300 °C": -4.1, "400 °C": -5.9}, "paths": [{"whole_spin": "singlet", "tries": 224, "path": "The lowest found. A lower one may exist.", "stages": [{"saddle_between": "the reactants' complex and the products' complex, by descents on the potential, whose saddle is like this one", "imaginary_mode_cm-1": "1310i", "enthalpy_over_the_free_reactants_at_298_K_kJ_mol": {"ωB97M-V": 32.9, "PW6B95-D3(BJ)": 36.9, "PBE0-D3(BJ)": 28.3, "r²SCAN-D4": 25.3, "range": "11.6 kJ/mol, 38% of their mean size", "signs": "agree"}, "of_which_zero_point_kJ_mol": -2.1, "entropy_at_298_K_J_mol_K": -198.9, "parting": ["W–N 2.19 Å, order 0.64", "H–N 1.28 Å, order 0.48"], "forming": ["W–N 2.26 Å, order 0.55; summed over that group's 2 donor atoms, 0.65", "H–N 1.30 Å, order 0.44"], "charge_on_the_first_reactants_atoms_e": -0.01, "structure_Å": "W 0.00 0.00 0.00; C 1.03 3.50 -1.49; H 1.03 4.58 -1.71; H 1.06 2.95 -2.44; H 1.95 3.26 -0.92; C -0.21 3.11 -0.68; C -0.22 3.86 0.66; H -1.11 3.58 1.25; H 0.67 3.60 1.26; H -0.24 4.95 0.50; C -1.49 3.44 -1.47; H -2.38 3.13 -0.91; H -1.56 4.52 -1.67; H -1.49 2.90 -2.43; N -0.15 1.69 -0.42; C 2.78 1.50 1.90; H 2.46 2.21 1.12; H 2.06 1.55 2.73; H 3.77 1.80 2.27; C 2.82 0.08 1.31; C 3.77 0.03 0.11; H 4.79 0.30 0.41; H 3.79 -0.98 -0.32; H 3.43 0.73 -0.67; C 3.25 -0.93 2.38; H 3.26 -1.95 1.97; H 4.26 -0.69 2.76; H 2.55 -0.91 3.24; N 1.50 -0.29 0.85; C 0.27 0.02 -3.06; H -0.39 0.89 -2.95; H 1.28 0.38 -3.34; H -0.11 -0.58 -3.91; N 0.29 -0.76 -1.84; C 1.04 -1.99 -2.01; H 0.61 -2.62 -2.81; H 2.10 -1.78 -2.29; H 1.06 -2.57 -1.08; C -0.95 0.43 2.95; H -0.09 -0.21 3.21; H -0.61 1.48 2.98; H -1.73 0.30 3.72; N -1.46 0.07 1.64; C -2.70 0.78 1.33; H -3.06 0.49 0.33; H -2.55 1.87 1.34; H -3.49 0.53 2.06; N -2.17 -1.98 -0.65; H -2.78 -2.77 -0.49; H -1.75 -2.04 -1.57; N -1.13 -1.93 0.33; H -1.49 -1.18 1.29; H -0.63 -2.81 0.42"}], "lowest_complexes_found": [{"what": "the products' complex", "enthalpy_over_the_free_reactants_at_298_K_kJ_mol": {"ωB97M-V": -38.2, "PW6B95-D3(BJ)": -35.4, "PBE0-D3(BJ)": -34.7, "r²SCAN-D4": -37.7, "range": "3.5 kJ/mol, 10% of their mean size", "signs": "agree"}, "entropy_at_298_K_J_mol_K": -201.5, "parting": ["W–N 2.27 Å, order 0.45", "H–N 2.30 Å, order 0.00"], "forming": ["W–N 2.09 Å, order 0.90", "H–N 1.03 Å, order 0.90"], "charge_on_the_first_reactants_atoms_e": 0.05}, {"what": "the reactants' complex", "enthalpy_over_the_free_reactants_at_298_K_kJ_mol": {"ωB97M-V": -24.5, "PW6B95-D3(BJ)": -25.4, "PBE0-D3(BJ)": -22.9, "r²SCAN-D4": -23.9, "range": "2.5 kJ/mol, 10% of their mean size", "signs": "agree"}, "entropy_at_298_K_J_mol_K": -155.9, "parting": ["W–N 1.97 Å, order 1.03", "H–N 1.02 Å, order 0.96"], "forming": ["W–N 3.85 Å, order 0.04", "H–N 2.56 Å, order 0.00"], "charge_on_the_first_reactants_atoms_e": 0.04}]}], "rates": {"°C": [100, 200, 300, 400], "log10_rate_constant_cm3_per_molecule_and_s": {"ωB97M-V": [-20.8, -19.8, -19.0, -18.5], "PW6B95-D3(BJ)": [-21.4, -20.2, -19.4, -18.8], "PBE0-D3(BJ)": [-20.2, -19.3, -18.6, -18.1], "r²SCAN-D4": [-19.8, -19.0, -18.3, -17.9], "range": [1.6, 1.2, 1.1, 0.9]}, "ωB97M-V_log10_chance_per_collision": [-11.4, -10.5, -9.7, -9.2], "ωB97M-V_limited_at_300_°C_by": "a saddle", "ωB97M-V_tunnelling_factor_at_the_highest_saddle": [3.2, 2.1, 1.6, 1.4]}, "run_times": ["search over shapes, conformers and spins, with the learned potential OrbMol-v2, 2 runs (43 to 47 atoms): 265 to 465 s each on 16 vCPUs (AMD EPYC).", "ωB97X-D3(BJ) relaxations and vibrations, and single points in four functionals, in PySCF, 2 runs (43 to 47 atoms): 10,201 to 10,552 s each on 32 vCPUs (AMD EPYC, Intel Xeon).", "search over shapes, conformers and spins, with the learned potential OrbMol-v2, 2 runs (6 to 10 atoms): 16 to 25 s each on 4 vCPUs (AMD EPYC).", "ωB97X-D3(BJ) relaxations and vibrations, and single points in four functionals, in PySCF, 2 runs (6 to 10 atoms): 35 to 95 s each on 4 vCPUs (AMD EPYC).", "search for a reaction's path, with the learned potential OrbMol-v2 (53 atoms): 4,951 s on 16 vCPUs (AMD EPYC).", "ωB97X-D3(BJ) saddle search and vibrations, and single points in four functionals, in PySCF (53 atoms): 14,701 s on 32 vCPUs (AMD EPYC).", "ωB97X-D3(BJ) relaxation of a complex, its vibrations, and single points in four functionals, in PySCF, 2 runs (53 atoms): 16,551 to 24,777 s each on 32 vCPUs (AMD EPYC, Intel Xeon).", "search for a reaction's path, with the learned potential OrbMol-v2 (53 atoms): 4,964 s on 32 vCPUs (AMD EPYC)."]}